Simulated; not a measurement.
{"formula": "Gd6PoO12", "space_group": "R-3", "property": "magnetic ground state among collinear orders", "method": {"name": "r²SCAN", "program": "dft", "known_error": "On compounds whose moments are Gd's in our tests, it told rightly whether a magnet has a net moment or is an antiferromagnet in 74 of 88, and gave a net moment to 14 of the 68 antiferromagnets."}, "notes": ["The moments are spins alone, and a site's is that within a sphere whose radius is about 0.4 of its atom's shortest bond.", "The values with spin–orbit coupling rest on a further run, with no atom moved and the spins started along c. All the others leave it out.", "Nearly all the compounds of Po from which the hull is built are copies of like elements' compounds, so a missing competing phase is likelier than usual."], "caution": "Some of these results are doubtful; see the notes after them.", "values": {"magnetic_order": "antiferromagnetic", "kind_of_order_is_decided_in_this_method": true, "net_moment_μB_per_formula_unit": 0.0, "site_moments_μB": {"Gd": [6.84, -6.84]}, "with_spin_orbit": {"sizes_of_spin_moments_μB": {"Gd": 6.8}}, "without_it_on_the_same_k_points": {"sizes_of_spin_moments_μB": {"Gd": 6.84}}, "list_of_orders": [{"order": "the ground state's order (spins opposed in all of the Gd–Gd pairs at 3.61 Å, all at 3.65 Å, none at 3.68 Å and all at 3.72 Å)", "energy_meV_per_magnetic_atom": -4.7}, {"order": "spins opposed in 2/3 of the Gd–Gd pairs at 3.61 Å, 2/3 at 3.65 Å, 2/3 at 3.68 Å and 2/3 at 3.72 Å", "energy_meV_per_magnetic_atom": -4.6}, {"order": "spins opposed in 2/3 of the Gd–Gd pairs at 3.61 Å, 1/3 at 3.65 Å, 1/3 at 3.68 Å and all at 3.72 Å", "energy_meV_per_magnetic_atom": -4.2}, {"order": "spins opposed in 2/3 of the Gd–Gd pairs at 3.61 Å, 1/3 at 3.65 Å, 2/3 at 3.68 Å and 2/3 at 3.72 Å", "energy_meV_per_magnetic_atom": -4.2}, {"order": "parallel spins", "energy_meV_per_magnetic_atom": 0}]}, "structure": {"cell": {"a": 10.019, "c": 9.541}, "sites": [["Gd", "18f", 0.041, 0.2528, 0.6432], ["Po", "3a", 0, 0, 0], ["O", "18f", 0.0325, 0.2232, 0.4007], ["O", "18f", 0.042, 0.1927, 0.8877]], "relaxed_in": "r²SCAN", "starting_structure": "a guess, made by putting other elements into another crystal's structure, with its cell estimated from like compounds, by learned potentials and a fit to DFT's volumes"}, "ground_state": {"method": "r²SCAN", "program": "dft", "energy_above_hull_meV_per_atom": 0}, "notes_on_the_results": {"notes": ["By their coarse meshes of k-points, the list's energies can be several meV off.", "Spins are opposed in all of the Gd–Gd pairs at 3.61 Å and in all at 3.65 Å.", "This is the lowest state found from 14 collinear starts. The list's distances and energies, per Gd, are from rougher runs with fewer k-points, on the structure relaxed from parallel spins. With the full k-points, and relaxed only where that promised a gain, this state lies 4.7 meV per Gd below parallel spins. Relaxing this order promised next to no gain, so its structure is the one to which the parallel start relaxed. The list leaves out further states, from −4.1 up.", "Spin–orbit coupling narrows the gap in r²SCAN little, if at all. In our tests on such compounds of Pb, Bi or Po, that gap was typically 20 to 30% narrower than HSE06's, which may itself be too wide."]}}